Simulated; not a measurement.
{"material": "F-43m TiPtSn(110) on Pna2₁ BiInO₃(010)", "family": "junctions of semiconductors and insulators", "design": {"substrate": "BiInO3", "film": "TiPtSn", "fit": 1}, "method": "One abrupt interface between two stoichiometric slabs in vacuum, at 0 K, with the film strained to the substrate. Indices are on the axes of each space group's standard setting. Each crystal was relaxed beforehand in r²SCAN+rVV10 in VASP. The learned potential PET-MAD ranked its faces and endings, and with D3 chose the arrangement, and but for magnetic metals and some other magnets set the film's thinning and inner displacements and each slab's far face, which DFT holds as they are. r²SCAN+rVV10 in our DFT code (PAW, 480 eV, dipole correction) relaxed up to 6 Å on each side of the interface, and the same atoms of each slab alone, for up to three pairs of endings. The values are those of the pair with the highest work of separation less the cost of its two cuts, which is the potential's less what the bare slabs gain in DFT. Band edges are those of the unstrained bulk crystals in HSE06, plus any spin–orbit shift, lined up by the atoms' potentials in each slab's middle, and followed to the interface along any field there. The spin–orbit shifts of BiInO₃ are HSE06's own, on that build. They're how far the whole zone's edges move, against the mean potential, when the coupling is turned on. The spin–orbit shifts of TiPtSn are from r²SCAN in VASP.", "check_against_measurements": {"summary": "The valence offsets were compared with published measurements on 103 pairs, whatever face was measured, and the conduction offsets on 40, many of them derived from measured gaps. They were 0.91 and 0.93 eV off (root mean square). Half of the valence offsets were within 0.38 eV, but 19 missed by over 1 eV, and the worst by 3.9 eV. Sorted afterwards, those with a face that is said to be made neutral by a partly filled plane, or with a warning of a field, did no better than predicting no change, and those with a gap of over 6 eV were about 1.2 eV off. The work and the dipole are unchecked. About a fifth of the library was added after this comparison: most of its magnets, ordered alloys and semimetals, every crystal of over 24 atoms, and those with Pr, Nd or a noble gas.", "properties": {"valence offset": {"bar": "missed, with a mean error in a change of 0.92 eV, against a bar of 0.35 and 1.76 for predicting no change", "least_change_taken_as_resolved": "0.95 eV"}, "conduction offset": {"bar": "missed, with a mean error in a change of 0.70 eV, against a bar of 0.35 and 1.42 for predicting no change", "least_change_taken_as_resolved": "0.95 eV"}}}, "known_limit": "Our DFT code often warns that a k-mesh, which is shifted off Γ, lacks the crystal's symmetry. For 107 bulk crystals with that warning, the HSE06 gaps were within 0.1 eV of VASP's. Its effect on the slabs is untested.", "warnings": ["Nothing tests how far the two crystals would react in time, or whether this interface could be grown. Other faces, endings or oxygen contents can give very different values."], "caution": "Some of these results are doubtful; see the notes after them.", "substrate": {"formula": "BiInO3", "space_group": "Pna2_1", "lattice_lengths_A": [5.972, 5.618, 8.322], "face": "(010)", "cells_in_the_ending": 1, "outer_planes_before_relaxing": "O₂, O at 0.5 Å, Bi₂In₂ at 1.1 Å, O₂ at 1.9 Å", "on_the_relaxed_bare_face": "each element's outermost atom lies at a depth of 0.0 Å for O, 0.7 Å for Bi and 1.1 Å for In", "hse06_gap_eV": 3.68, "r2scan_rvv10_gap_without_spin_orbit_coupling_eV": 3.42, "spin_orbit_coupling_included": true, "bare_ionisation_energy_eV": 6.65, "bare_electron_affinity_eV": 2.98}, "film": {"formula": "TiPtSn", "space_group": "F-43m", "lattice_lengths_A": [6.178, 6.178, 6.178], "face": "(110)", "cells_in_the_ending": 1, "outer_planes_before_relaxing": "TiPtSn, TiPtSn at 2.2 Å", "on_the_relaxed_bare_face": "each element's outermost atom lies at a depth of 0.0 Å for Sn, 0.5 Å for Ti and 0.5 Å for Pt", "note": "The lattice lengths are the unstrained crystal's, and the bare levels the strained film's.", "hse06_gap_eV": 1.21, "r2scan_rvv10_gap_without_spin_orbit_coupling_eV": 0.99, "spin_orbit_coupling_included": true, "bare_ionisation_energy_eV": 4.88, "bare_electron_affinity_eV": 3.68}, "fit": "2 cells of TiPtSn(110) on 1 of BiInO₃(010), with [001] along [100], in 49.7 Å² and 136 atoms; the film is strained by −3.4% and −4.8% in the plane and +3.7% along its normal", "values": {"valence_offset_eV": 1.72, "conduction_offset_eV": -0.75, "work_of_separation_J_per_m2": 2.33, "shortest_distance_across_A": 1.79, "interface_dipole_eV": -0.05, "alignment": "straddling (type I), with the lower conduction edge in TiPtSn and the higher valence edge in TiPtSn"}, "standard_errors": {}, "definitions": {"valence_offset_eV": "The film's valence edge less the substrate's.", "conduction_offset_eV": "The film's conduction edge less the substrate's.", "work_of_separation_J_per_m2": "The energy to part the interface into two relaxed slabs, with the film still strained.", "shortest_distance_across_A": "The shortest distance between an atom of the substrate and one of the film.", "interface_dipole_eV": "How far joining raises the film's levels against the substrate's, from where a common vacuum level puts them."}, "search": ["the learned potential PET-MAD, with D3's dispersion, relaxed 32 placings, and has a work of separation of 2.49 J/m² for this one", "BiInO₃ ends, before relaxing and in one cell of its face, in O₂, O at 0.5 Å, Bi₂In₂ at 1.1 Å, O₂ at 1.9 Å", "TiPtSn ends, before relaxing and in one cell of its face, in TiPtSn, TiPtSn at 2.2 Å"], "other_endings": [], "bonding": "shortest distance across 1.79 Å (Ti–O, the film's atom first); contacts within 1.17 times their covalent radii and 0.7 Å of both atoms' shortest: Ti–O 4.0 per nm² at 1.79–1.80 Å, Pt–Bi 4.0 per nm² at 2.80–3.25 Å, Sn–In 4.0 per nm² at 2.96–3.00 Å", "structure": {"cell_A": [[5.972, 0.0, 0.0], [0.0, 8.322, 0.0], [0.0, 0.0, 57.6]], "symbols": "O O O Bi In In Bi O O O O O O Bi In In Bi O O O O O O Bi In In Bi O O O O O O Bi In In Bi O O O O O O Bi In In Bi O O O O O O Bi In In Bi O O O O O O Bi In In Bi O O O Ti Pt Sn Ti Pt Sn Ti Pt Sn Ti Pt Sn Ti Pt Sn Ti Pt Sn Ti Pt Sn Ti Pt Sn Ti Pt Sn Ti Pt Sn Ti Pt Sn Ti Pt Sn Ti Pt Sn Ti Pt Sn Ti Pt Sn Ti Pt Sn Ti Pt Sn Ti Pt Sn Ti Pt Sn Ti Pt Sn Ti Pt Sn Ti Pt Sn", "substrate_atoms": 70, "positions_from_the_learned_potential_A": [[4.52, 7.03, 7.06], [4.24, 1.94, 7.2], [5.77, 4.33, 7.58], [3.59, 3.95, 7.76], [0.15, 6.37, 8.12], [0.11, 2.24, 8.18], [3.06, 8.3, 7.73], [0.47, 0.25, 8.76], [2.16, 6.23, 8.72], [1.92, 2.89, 8.98], [4.62, 3.12, 9.65], [5.12, 6.32, 10.03], [3.4, 0.26, 9.91], [5.68, 0.03, 10.8], [2.98, 2.26, 10.72], [3.04, 6.46, 10.66], [0.4, 4.25, 10.78], [2.68, 4.47, 11.42], [0.99, 2.2, 11.63], [1.3, 7.11, 11.82], [4.21, 7.12, 12.44], [3.97, 2.22, 12.64], [5.69, 4.45, 12.89], [3.34, 4.17, 13.53], [0.0, 6.47, 13.53], [5.97, 2.31, 13.54], [2.64, 0.01, 13.54], [0.28, 0.29, 14.18], [2.01, 6.38, 14.43], [1.76, 2.96, 14.63], [4.74, 2.96, 15.25], [4.99, 6.38, 15.45], [3.26, 0.29, 15.7], [5.62, 0.01, 16.34], [2.98, 2.31, 16.34], [2.99, 6.47, 16.35], [0.35, 4.17, 16.35], [2.71, 4.45, 16.99], [0.98, 2.22, 17.24], [1.23, 7.12, 17.44], [4.21, 7.12, 18.06], [3.97, 2.22, 18.26], [5.69, 4.45, 18.51], [3.34, 4.17, 19.15], [0.0, 6.47, 19.15], [5.97, 2.31, 19.16], [2.64, 0.01, 19.16], [0.28, 0.29, 19.8], [2.01, 6.38, 20.05], [1.76, 2.96, 20.25], [4.75, 2.96, 20.87], [4.92, 6.39, 21.01], [3.24, 0.29, 21.35], [5.64, 8.26, 21.95], [3.0, 2.3, 21.96], [2.97, 6.49, 21.98], [0.38, 4.19, 21.95], [2.77, 4.44, 22.59], [1.0, 2.27, 22.82], [1.08, 6.81, 22.87], [4.15, 6.99, 23.74], [3.97, 2.2, 23.93], [5.66, 4.41, 24.18], [3.42, 4.26, 24.7], [0.02, 6.51, 24.73], [0.03, 2.26, 24.72], [2.78, 0.18, 24.96], [0.52, 0.25, 25.02], [1.98, 6.23, 25.66], [1.88, 2.75, 25.74], [1.84, 6.48, 50.1], [3.31, 4.4, 50.1], [5.0, 2.31, 50.54], [4.69, 4.39, 48.02], [0.21, 2.31, 47.99], [1.76, 4.39, 47.93], [1.7, 2.31, 45.7], [3.2, 4.39, 45.72], [4.78, 6.47, 45.73], [4.68, 4.39, 43.47], [0.21, 6.47, 43.47], [1.78, 4.39, 43.47], [1.7, 2.31, 41.2], [3.2, 4.39, 41.2], [4.77, 2.31, 41.2], [4.68, 4.39, 38.94], [0.21, 2.31, 38.94], [1.78, 4.39, 38.94], [1.7, 2.31, 36.67], [3.2, 4.39, 36.67], [4.77, 2.31, 36.67], [4.68, 4.39, 34.41], [0.21, 2.31, 34.41], [1.78, 4.39, 34.41], [1.69, 2.31, 32.15], [3.2, 4.39, 32.16], [4.76, 2.3, 32.17], [4.7, 4.39, 29.95], [0.21, 2.31, 29.93], [1.74, 4.4, 29.93], [1.82, 2.36, 27.5], [3.36, 4.4, 27.88], [4.94, 2.27, 27.54], [1.84, 2.31, 50.1], [3.31, 0.23, 50.1], [5.0, 6.47, 50.54], [4.69, 0.23, 48.02], [0.21, 6.47, 47.99], [1.76, 0.23, 47.93], [1.7, 6.47, 45.7], [3.2, 0.23, 45.72], [4.78, 2.31, 45.73], [4.68, 0.23, 43.47], [0.21, 2.31, 43.47], [1.78, 0.23, 43.47], [1.7, 6.47, 41.2], [3.2, 0.23, 41.2], [4.77, 6.47, 41.2], [4.68, 0.23, 38.94], [0.21, 6.47, 38.94], [1.78, 0.23, 38.94], [1.7, 6.47, 36.67], [3.2, 0.23, 36.67], [4.77, 6.47, 36.67], [4.68, 0.23, 34.41], [0.21, 6.47, 34.41], [1.78, 0.23, 34.41], [1.69, 6.47, 32.15], [3.19, 0.23, 32.15], [4.76, 6.48, 32.16], [4.69, 0.23, 29.89], [0.2, 6.48, 29.92], [1.78, 0.23, 29.89], [1.85, 6.45, 27.45], [3.23, 0.23, 27.71], [4.95, 6.51, 27.52]], "relaxed_positions_A": [[4.52, 7.03, 7.06], [4.24, 1.94, 7.2], [5.77, 4.33, 7.58], [3.59, 3.95, 7.76], [0.15, 6.37, 8.12], [0.11, 2.24, 8.18], [3.06, 8.3, 7.73], [0.47, 0.25, 8.76], [2.16, 6.23, 8.72], [1.92, 2.89, 8.98], [4.62, 3.12, 9.65], [5.12, 6.32, 10.03], [3.4, 0.26, 9.91], [5.68, 0.03, 10.8], [2.98, 2.26, 10.72], [3.04, 6.46, 10.66], [0.4, 4.25, 10.78], [2.68, 4.47, 11.42], [0.99, 2.2, 11.63], [1.3, 7.11, 11.82], [4.21, 7.12, 12.44], [3.97, 2.22, 12.64], [5.69, 4.45, 12.89], [3.34, 4.17, 13.53], [0.0, 6.47, 13.53], [5.97, 2.31, 13.54], [2.64, 0.01, 13.54], [0.28, 0.29, 14.18], [2.01, 6.38, 14.43], [1.76, 2.96, 14.63], [4.74, 2.96, 15.25], [4.99, 6.38, 15.45], [3.26, 0.29, 15.7], [5.62, 0.01, 16.34], [2.98, 2.31, 16.34], [2.99, 6.47, 16.35], [0.35, 4.17, 16.35], [2.71, 4.45, 16.99], [0.98, 2.22, 17.24], [1.23, 7.12, 17.44], [4.21, 7.12, 18.06], [3.97, 2.22, 18.26], [5.69, 4.45, 18.51], [3.34, 4.17, 19.15], [0.0, 6.47, 19.15], [5.97, 2.31, 19.16], [2.64, 0.01, 19.16], [0.28, 0.29, 19.8], [2.01, 6.38, 20.05], [1.76, 2.96, 20.25], [4.75, 2.96, 20.87], [4.92, 6.39, 21.01], [3.24, 0.28, 21.34], [5.66, 8.24, 21.96], [2.99, 2.28, 21.95], [2.96, 6.5, 21.97], [0.36, 4.19, 21.94], [2.8, 4.43, 22.57], [1.0, 2.3, 22.84], [1.07, 6.78, 22.88], [4.13, 6.96, 23.74], [3.96, 2.22, 23.9], [5.64, 4.41, 24.17], [3.42, 4.26, 24.64], [-0.01, 6.51, 24.77], [0.01, 2.26, 24.74], [2.76, 0.17, 24.99], [0.52, 0.26, 24.92], [1.96, 6.27, 25.69], [1.87, 2.74, 25.78], [1.89, 6.49, 50.13], [3.35, 4.41, 50.12], [5.04, 2.33, 50.57], [4.73, 4.41, 48.05], [0.25, 2.33, 48.02], [1.8, 4.41, 47.96], [1.74, 2.33, 45.73], [3.25, 4.41, 45.75], [4.82, 6.49, 45.76], [4.73, 4.41, 43.5], [0.25, 6.49, 43.5], [1.83, 4.41, 43.5], [1.74, 2.33, 41.23], [3.24, 4.41, 41.23], [4.81, 2.33, 41.23], [4.73, 4.41, 38.97], [0.25, 2.33, 38.97], [1.83, 4.41, 38.97], [1.74, 2.33, 36.7], [3.24, 4.41, 36.7], [4.81, 2.33, 36.7], [4.73, 4.41, 34.44], [0.25, 2.33, 34.44], [1.83, 4.41, 34.44], [1.74, 2.32, 32.17], [3.23, 4.41, 32.19], [4.81, 2.32, 32.19], [4.72, 4.41, 29.92], [0.24, 2.32, 29.94], [1.78, 4.41, 29.96], [1.86, 2.36, 27.53], [3.36, 4.41, 27.88], [4.93, 2.28, 27.55], [1.89, 2.33, 50.13], [3.35, 0.25, 50.12], [5.04, 6.49, 50.57], [4.73, 0.25, 48.05], [0.25, 6.49, 48.02], [1.8, 0.25, 47.96], [1.74, 6.49, 45.73], [3.25, 0.25, 45.75], [4.82, 2.33, 45.76], [4.73, 0.24, 43.5], [0.25, 2.33, 43.5], [1.83, 0.24, 43.5], [1.74, 6.49, 41.23], [3.24, 0.25, 41.23], [4.81, 6.49, 41.23], [4.73, 0.24, 38.97], [0.25, 6.49, 38.97], [1.83, 0.24, 38.97], [1.74, 6.49, 36.7], [3.24, 0.25, 36.7], [4.81, 6.49, 36.7], [4.73, 0.24, 34.44], [0.25, 6.49, 34.44], [1.83, 0.24, 34.44], [1.74, 6.49, 32.17], [3.23, 0.24, 32.18], [4.81, 6.49, 32.19], [4.72, 0.25, 29.9], [0.24, 6.49, 29.94], [1.8, 0.24, 29.93], [1.89, 6.47, 27.48], [3.24, 0.25, 27.74], [4.95, 6.53, 27.55]], "largest_force_eV_per_A": 0.031}, "notes_on_the_results": {"warnings": ["The slab of TiPtSn carries a field, by which its levels are put 0.15 eV higher at the interface than in its middle. The values are less sure for that.", "In the slab of TiPtSn, the elements' potentials have shifted from the bulk's by amounts that differ by 0.29 eV, and their mean places its edges.", "Alone, the slab of TiPtSn has states deep in its gap, as a face that isn't fully reconstructed does. Its bare levels, the dipole and the work may therefore be far from a real surface's, and so may the line-up where the crystals hardly bond.", "The joined cell has next to no gap in r²SCAN, so the offsets depend on how the states there are filled.", "The comparison with measurements had no search of the whole zone, and took every spin–orbit shift from r²SCAN, so it doesn't test how the edges of BiInO₃ are found here."]}, "run_times": ["structure search with the learned potential PET-MAD and D3 (136 atoms): 285 s on 16 vCPUs (AMD EPYC).", "r²SCAN+rVV10 potentials and edges of a bulk crystal in our DFT code, 2 runs (3 to 20 atoms): 5 to 10 s each on 16 vCPUs (AMD EPYC).", "HSE06 band edges of a bulk crystal in our DFT code (20 atoms): 13 s on 60 vCPUs (AMD EPYC).", "HSE06 band edges of a bulk crystal in our DFT code (3 atoms): 8 s on 16 vCPUs (AMD EPYC).", "r²SCAN+rVV10 relaxation of a slab in our DFT code, 3 runs (66 to 136 atoms): 94 to 442 s each on 16 vCPUs (Intel Xeon).", "r²SCAN+rVV10 single point of a slab in our DFT code, 3 runs (66 to 136 atoms): 64 to 505 s each on 16 vCPUs (Intel Xeon).", "HSE06 band edges of BiInO₃, at listed points and over the zone, in our DFT code (20 atoms): 39 s on 16 vCPUs (Intel Xeon).", "HSE06 band edges of BiInO₃ over the zone, without and with spin–orbit coupling, each started from r²SCAN, in our DFT code (20 atoms): 426 s on 16 vCPUs (Intel Xeon).", "HSE06 band edges of TiPtSn, at listed points and over the zone, in our DFT code (3 atoms): 10 s on 16 vCPUs (AMD EPYC)."]}